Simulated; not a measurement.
{"formula": "Ba3Zn2Sn3", "space_group": "Cmcm", "property": "Bader charges", "method": {"name": "r²SCAN, with Bader's analysis of the density", "program": "our DFT code", "known_error": "In our tests on over 100 crystals, our DFT code's and VASP's mean charges of an element differed by 0.01 e in the median, and by about 0.3 e at most, in perchlorates, where our DFT code's match a calculation with all the electrons."}, "notes": ["Sites are numbered by element in the order of the structure's list, and are given only where an element's atoms differ by 0.05 e or more.", "A Bader charge is not an oxidation state: in a salt it's usually smaller, and in an alloy it also counts how the atoms share the space.", "Our own script averages the atoms' charges, and gives any maximum of the density on a bond between two like atoms of a non-metal or metalloid to those atoms.", "Electrons between the atoms, as in an electride, count as an atom's unless the density has a maximum there.", "The values leave out spin–orbit coupling."], "structure": {"cell": {"a": 5.161, "b": 11.826, "c": 16.581}, "sites": [["Ba", "4c", 0, 0.1158, 0.25], ["Ba", "8f", 0, 0.4019, 0.1084], ["Zn", "8f", 0, 0.2918, 0.5944], ["Sn", "4c", 0, 0.8099, 0.25], ["Sn", "8f", 0, 0.1185, 0.033]], "relaxed_in": "r²SCAN", "starting_structure": "a guess, made by putting other elements into a known structure and scaling its cell"}, "values": {"mean_charges_e": {"Ba": 1.18, "Zn": -0.23, "Sn": -1.03}, "charges_of_unlike_sites_e": {"Sn1": -1.42, "Sn2": -0.83}, "mean_basin_volumes_Å3": {"Ba": 30.0, "Zn": 23.1, "Sn": 38.9}}, "ground_state": {"method": "r²SCAN", "program": "our DFT code", "energy_above_hull_meV_per_atom": 59, "magnetic_order": "none"}, "run_times": {"this_property": ["Our DFT code, r²SCAN single point with Bader charges (16 atoms, 225 k-points): 47 s on 16 vCPUs (Intel Xeon)."]}}